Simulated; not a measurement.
{"formula": "LiBa3NbO6", "space_group": "R-3c", "property": "band gap", "method": {"name": "HSE06, without phonons or spin–orbit coupling, but for the values that name the coupling", "program": "dft"}, "notes": ["Coordinates of k are in the reciprocal axes of the conventional cell."], "structure": {"cell": {"a": 10.324, "c": 11.508}, "sites": [["Li", "6a", 0, 0, 0.25], ["Ba", "18e", 0.3529, 0, 0.25], ["Nb", "6b", 0, 0, 0], ["O", "36f", 0.0205, 0.1665, 0.3971]], "relaxed_in": "r²SCAN", "starting_structure": "a guess, made by putting other elements into another crystal's structure, and relaxing or resizing it with learned potentials"}, "values": {"band_gap_eV": 4.57, "gap_type": "direct", "valence_top_at": "zone-boundary point k = (0.5, 0.5, 0)", "conduction_bottom_at": "zone-boundary point k = (0.5, 0.5, 0)", "least_direct_gap_eV": 4.57, "band_gap_with_spin_orbit_eV": 4.57}, "ground_state": {"method": "r²SCAN", "program": "dft", "energy_above_hull_meV_per_atom": 0, "band_gap_eV": 3.57, "magnetic_order": "none"}, "notes_on_the_results": {"notes": ["Spin–orbit coupling doesn't change the gap in r²SCAN on this structure, and so is taken not to change HSE06's."], "on_the_method": {"known_error": "In our tests on 35 oxides of early transition metals to which it gave over 4 eV, HSE06's gap was always wider than the measured one, mostly an edge of absorption, by 1.0 eV on average."}}, "run_times": {"this_property": ["HSE06 single point with band energies (22 atoms, 3×3×3 k-mesh, bands at 4 k-points): 28 s on 16 vCPUs (AMD EPYC).", "r²SCAN+SOC single point with band energies (22 atoms, 32 k-points, with a search for the band edges over many further k-points): 24 s on 16 vCPUs (Intel Xeon).", "Together these used 14 vCPU-minutes.", "Of these, the runs added for a study of the band edges with spin–orbit coupling (methods run: r²SCAN+SOC) used 6.4 vCPU-minutes.", "A calculation may also rest on runs that weren't added for it."]}}